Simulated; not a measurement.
{"property": "how strain changes a point defect's energies", "host": "wurtzite GaN", "formula": "GaN", "defect": "Cd on a site of Ga paired with an interstitial Ga", "symbol": "Cd_Ga–Ga_i", "method": "Plane-wave PAW DFT, in a supercell of 156 sites with one k-point away from Γ, Gaussian smearing of 0.01 eV and no symmetry, at 0 K and without vibrations, dispersion or spin–orbit coupling. Each charge starts from its own lowest site, structure and spin, which a search of many sites, rebonded shapes and random moves had found in r²SCAN and HSE06, without strain and with an older build. HSE06 relaxed the atoms to 0.005 eV/Å without strain, and to 0.01 at each strain of the series. DD-r²SCAN and r²SCAN each moved the atoms again, without strain. Each method has its own lattice and elastic constants, and its cutoff's middle is 510 eV in HSE06, 570 eV in DD-r²SCAN and 570 eV in r²SCAN. DD-r²SCAN is a dielectric-dependent global hybrid on r²SCAN, whose 18.4% of exact exchange is the inverse of r²SCAN's optical permittivity. G₀W₀ gives only the slope of the host's gap, on r²SCAN's orbitals and lattice and among 6×6×2 k-points, and warned that its gap or screening isn't converged. Each relaxed cell was searched for lower electronic states. A strained one starts from the unstrained structure and magnetic order, so another form may come lower under strain. Dipoles come from the stress less the perfect supercell's, averaged over the defect's own symmetry. Charged formation energies have Kumagai and Oba's correction, with r²SCAN's static permittivity and its slope in the strain. Their dipoles take the band edge's own slope, in place of the program's estimated offset.", "known_error": "Against measurements, and as a share of their mean size, HSE06 missed the volumes of 12 dopants in Si, Ge, GaAs and diamond by 20% on average, the pressure shifts of 16 levels in Si, Ge, GaAs and InP by 19%, and the traceless dipoles of 6 defects in Si and diamond by 26%, with every clear sign right. Most of those levels' shifts are largely the band's own. No other host was checked, and so no oxide or nitride.", "definitions": "Strain and stress are positive in tension. The conventional cell's a lies along x and its b in the plane of x and y, and tensors are listed as xx, yy, zz, yz, xz and xy. The elastic dipole is minus the formation energy's slope in the strain, with the atoms' chemical potentials fixed. The relaxation volume is that energy's slope in the pressure, where 1 Å³ is 6.24 meV/GPa. It's the crystal's change of volume at a fixed number of sites. An atom's listed neighbours are only its nearest, and may leave out bonds that are over about a tenth longer. A charged defect's values depend on where its electrons go, and have the Fermi level tied to the valence band's top unless they name the conduction band. Where a strain splits either edge, dipoles and slopes take its mean, while the series takes the highest valence state and the lowest conduction one. Under biaxial strain the crystal is a film on the named plane with a free face, and under uniaxial stress a bar along the named direction with free sides, both by linear elasticity. Slopes are for the printed orientation under each equivalent plane or direction. The series takes at each sign the one that lowers the energy most, as if the defect could turn. Each charge is oriented and turned by itself, so the difference of two charges' printed slopes needn't be a level's. The values hold only for the printed form and its copies under the host's symmetry. Any form on an unlike site or along an unlike bond (basal instead of along c, or the reverse) wasn't strained, though it can lie close in energy and have slopes of the other sign.", "notes": [], "host_crystal": {"space_group": "P6_3mc", "a_b_c_Å": {"HSE06": [3.185, 3.185, 5.178], "DD-r²SCAN": [3.171, 3.171, 5.157], "r²SCAN": [3.184, 3.184, 5.184]}, "volume_per_atom_Å3": {"HSE06": 11.37, "DD-r²SCAN": 11.23, "r²SCAN": 11.38}, "bulk_modulus_GPa": {"HSE06": 199, "DD-r²SCAN": 209, "r²SCAN": 196}, "elastic_constants_in_HSE06_GPa": {"C11": 368, "C12": 134, "C13": 96, "C33": 402, "C44": 101, "C66": 117}, "band_gap_eV": {"HSE06": 3.22, "DD-r²SCAN": 3.81, "r²SCAN": 2.37}, "gap_under_pressure_meV_per_GPa": {"HSE06": 38.6, "DD-r²SCAN": 37.6, "r²SCAN": 35.7, "G₀W₀": 46.2}, "dipole_to_add_per_unit_charge_for_the_conduction_band_in_HSE06_eV": [5.9, 5.9, 11.2, 0.0, 0.0, 0.0]}, "states": [{"charge": 2, "net_spin_μB": 0, "structure_in_HSE06": {"point_group_within_0.1_Å": "m", "in_words": "One Cd lies between the sites, with 1 N at 2.04 Å, 4 N at 2.31 to 2.41 Å and 5 Ga at 2.41 to 2.62 Å. One Ga lies between the sites, with 4 N at 1.85 to 2.05 Å, 1 Cd at 2.41 Å and 3 Ga at 2.54 to 2.65 Å. A site of Ga, which in the perfect crystal has 4 neighbours at a mean 1.95 Å, is empty, with 3 N at 2.02 to 2.13 Å and 1 N at 2.47 Å from its middle. The host's other largest moves are N by 0.52 Å.", "nearest_atoms_Å": ["Ga -0.45 0.26 -1.01", "Cd 0.77 -0.44 0.94", "N -2.03 1.17 -0.71", "N 1.32 1.11 -0.68", "N -0.30 -1.70 -0.68", "N -0.32 0.19 2.54", "N -0.34 0.20 -3.05", "N 2.84 0.19 2.00", "N 1.25 -2.55 2.00", "Ga 3.04 0.21 -0.02", "Ga 1.33 -2.73 -0.02", "Ga -2.11 1.21 -2.70", "Ga -0.41 -1.74 2.88", "Ga 1.30 1.22 2.89", "Ga 1.41 1.16 -2.67", "Ga -0.31 -1.80 -2.67"]}, "Bader_charges_and_volumes_in_HSE06": "Cd +0.97 e and 12.8 Å³; Ga +1.61 e and 8.8 Å³; the perfect host's Ga +1.69 e and 9.1 Å³; the perfect host's N -1.69 e and 13.7 Å³", "elastic_dipole_eV": {"HSE06": [26.1, 25.1, 27.4, 0.4, -0.7, -0.8], "DD-r²SCAN": [27.0, 26.1, 28.2, 0.5, -0.9, -0.8], "r²SCAN": [26.8, 25.9, 27.9, 0.4, -0.7, -0.8]}, "relaxation_volume_Å3": {"HSE06": 21.1, "DD-r²SCAN": 20.8, "r²SCAN": 21.9}, "relaxation_volume_with_the_Fermi_level_at_the_conduction_band_Å3": {"HSE06": 33.5, "DD-r²SCAN": 32.9, "r²SCAN": 33.4}, "slopes_of_the_formation_energy": {"meV_per_%_of_biaxial_strain": {"(0 0 1)": {"HSE06": -381, "DD-r²SCAN": -394, "r²SCAN": -396}}, "meV_per_%_of_strain_under_uniaxial_stress": {"[1 0 0], [0 1 0]": {"HSE06": -136, "DD-r²SCAN": -139, "r²SCAN": -140}, "[1 1 0]": {"HSE06": -117, "DD-r²SCAN": -121, "r²SCAN": -122}}}}, {"charge": 0, "net_spin_μB": 0, "structure_in_HSE06": {"point_group_within_0.1_Å": "m", "in_words": "One Cd has 2 N at 2.11 to 2.12 Å, 2 N at 2.28 Å and 1 Ga at 2.70 Å, and lies 0.20 Å from a site of Ga, which in the perfect crystal has 4 neighbours at a mean 1.95 Å. One N has 4 Ga at 1.91 to 2.00 Å, and lies 0.79 Å from a site of N, which in the perfect crystal has 4 neighbours at a mean 1.95 Å. One Ga lies between the sites, with 3 N at 1.93 to 2.06 Å, 1 Ga at 2.28 Å, 2 Ga at 2.44 Å, 2 Ga at 2.60 Å and 1 Cd at 2.70 Å. The host's other largest moves are Ga by 0.43 Å, Ga by 0.40 Å and Ga by 0.39 Å.", "nearest_atoms_Å": ["Ga 0.28 0.16 -0.88", "N 1.49 0.86 0.45", "Cd -1.77 -1.02 0.42", "Ga 3.15 1.81 0.40", "Ga 1.75 -1.12 0.59", "Ga -0.09 2.08 0.59", "N 0.19 -1.84 -0.41", "N -1.50 1.08 -0.41", "N -3.44 -1.98 -0.44", "N -1.64 -0.95 2.54", "Ga 1.46 0.84 -2.71", "Ga 0.01 -1.91 -2.43", "Ga -1.64 0.97 -2.42"]}, "Bader_charges_and_volumes_in_HSE06": "Cd +0.98 e and 15.1 Å³; N -1.72 e and 13.0 Å³; Ga +0.85 e and 10.8 Å³", "elastic_dipole_eV": {"HSE06": [23.2, 25.9, 46.3, 1.4, 2.4, -2.3], "DD-r²SCAN": [23.9, 26.6, 48.0, 1.5, 2.6, -2.3], "r²SCAN": [23.3, 25.8, 45.9, 1.4, 2.4, -2.2]}, "relaxation_volume_Å3": {"HSE06": 25.7, "DD-r²SCAN": 25.2, "r²SCAN": 25.9}, "slopes_of_the_formation_energy": {"meV_per_%_of_biaxial_strain": {"(0 0 1)": {"HSE06": -269, "DD-r²SCAN": -272, "r²SCAN": -275}}, "meV_per_%_of_strain_under_uniaxial_stress": {"[1 0 0], [1 1 0]": {"HSE06": -74, "DD-r²SCAN": -74, "r²SCAN": -76}, "[0 1 0]": {"HSE06": -127, "DD-r²SCAN": -127, "r²SCAN": -126}}}}], "levels": [{"transition": "(+2/0)", "above_the_valence_band_eV": {"HSE06": 2.75, "DD-r²SCAN": 3.03, "r²SCAN": 2.17}, "growth_of_its_distance_from_the_valence_band_meV_per_GPa": {"HSE06": 14, "DD-r²SCAN": 14, "r²SCAN": 12}, "growth_of_its_distance_from_the_conduction_band_meV_per_GPa": {"HSE06": 24, "DD-r²SCAN": 24, "r²SCAN": 23}}], "agreement_of_the_methods": "Each of the defect's volumes and slopes has 3 methods. Of the 11 that aren't close to zero, they agree on every sign, and their range is a median 3% of the largest size. They agree on the order of the charges' volumes.", "series_in_HSE06": {"hydrostatic_pressure": {"volume_change_%": [-1.5, 0.0, 1.5], "pressure_GPa": [3.09, 0.0, -2.88], "band_gap_eV": [3.341, 3.225, 3.11], "charge_+2": {"change_in_formation_energy_meV": [399, 0, -386], "the_same_at_the_conduction_band_meV": [631, 0, -616], "mean_distance_from_Cd_to_its_1_nearest_N_Å": [2.033, 2.04, 2.047], "mean_distance_from_Ga_to_its_4_nearest_N_Å": [1.962, 1.97, 1.977]}, "charge_0": {"change_in_formation_energy_meV": [485, 0, -471], "mean_distance_from_Cd_to_its_4_nearest_N_Å": [2.191, 2.201, 2.211], "mean_distance_from_Ga_to_its_3_nearest_N_Å": [2.005, 2.014, 2.023]}, "(+2/0)_above_the_valence_band_eV": [2.797, 2.754, 2.712]}, "biaxial_strain_on_(0 0 1)": {"strain_%": [-2.0, -1.0, 0.0, 1.0, 2.0], "stress_GPa": [-9.77, -4.71, 0.0, 4.37, 8.4], "volume_change_per_unit_strain": 1.52, "band_gap_eV": [3.321, 3.282, 3.225, 3.094, 2.944], "rise_of_the_valence_top_beyond_its_mean_slope_meV": [15, 4, 0, 62, 137], "charge_+2": {"change_in_formation_energy_meV": [784, 387, 0, -259, -494], "the_same_at_the_conduction_band_meV": [976, 501, 0, -521, -1055], "mean_distance_from_Cd_to_its_1_nearest_N_Å": [2.012, 2.026, 2.04, 2.054, 2.069], "mean_distance_from_Ga_to_its_4_nearest_N_Å": [1.948, 1.959, 1.97, 1.98, 1.991]}, "charge_0": {"change_in_formation_energy_meV": [498, 260, 0, -279, -577], "mean_distance_from_Cd_to_its_4_nearest_N_Å": [2.18, 2.19, 2.201, 2.212, 2.223], "mean_distance_from_Ga_to_its_3_nearest_N_Å": [1.985, 1.999, 2.014, 2.03, 2.046]}, "(+2/0)_above_the_valence_band_eV": [2.611, 2.691, 2.754, 2.744, 2.713]}, "uniaxial_stress_along_[1 0 0]_unless_another_is_named": {"strain_%": [-1.0, 0.0, 1.0], "stress_GPa": [-3.15, 0.0, 3.02], "volume_change_per_unit_strain": 0.52, "band_gap_eV": [3.206, 3.225, 3.166], "rise_of_the_valence_top_beyond_its_mean_slope_meV": [39, 0, 36], "charge_+2": {"direction": ["[1 1 0]", null, "[1 0 0]"], "change_in_formation_energy_meV": [193, 0, -67], "the_same_at_the_conduction_band_meV": [155, 0, -185], "mean_distance_from_Cd_to_its_1_nearest_N_Å": [2.037, 2.04, 2.046], "mean_distance_from_Ga_to_its_4_nearest_N_Å": [1.966, 1.97, 1.973]}, "charge_0": {"direction": ["[1 0 0]", null, "[0 1 0]"], "change_in_formation_energy_meV": [72, 0, -130], "mean_distance_from_Cd_to_its_4_nearest_N_Å": [2.197, 2.201, 2.204], "mean_distance_from_Ga_to_its_3_nearest_N_Å": [2.01, 2.014, 2.022]}, "(+2/0)_above_the_valence_band_eV": [2.694, 2.754, 2.723]}}, "run_times": ["HSE06 relaxation and search for lower states of the perfect supercell, in the DFT code (156 atoms): 30 s on one H200.", "HSE06 relaxation and search for lower states, in the DFT code, 2 runs (157 atoms): 29 to 36 s each on one H100.", "HSE06 relaxations and searches for lower states under strain of the perfect supercell, in the DFT code, 4 runs (156 atoms): 46 to 88 s each on one H200.", "HSE06 relaxations and searches for lower states under strain of the perfect supercell, in the DFT code (156 atoms): 52 s on one H100.", "HSE06 relaxations and searches for lower states under strain, in the DFT code, 2 runs (157 atoms): 185 to 234 s each on one H100.", "DD-r²SCAN relaxation and search for lower states of the perfect supercell, in the DFT code (156 atoms): 40 s on one H200.", "DD-r²SCAN relaxation and search for lower states, in the DFT code, 2 runs (157 atoms): 47 to 49 s each on one H100.", "r²SCAN relaxation and search for lower states of the perfect supercell, in the DFT code (156 atoms): 181 s on 8 vCPUs (AMD EPYC).", "r²SCAN relaxation and search for lower states, in the DFT code, 2 runs (157 atoms): 203 to 252 s each on 8 vCPUs (AMD EPYC 9755)."]}